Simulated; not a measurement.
{"material": "P6₃/mmc Be(10-10) on P3₂21 CaIr₂P₂(10-10)", "family": "metals on semiconductors and insulators", "design": {"substrate": "CaIr2P2", "film": "Be", "fit": 1}, "method": "One abrupt interface between two stoichiometric slabs in vacuum, at 0 K, with the film strained to the substrate. Each crystal was relaxed beforehand in r²SCAN+rVV10 in VASP. The learned potential PET-MAD ranked its faces and endings, and with D3 chose the arrangement, and but for a ferromagnet set the film's thinning and inner displacements and each slab's far face, which DFT holds as they are. r²SCAN+rVV10 in our DFT code (PAW, 480 eV, dipole correction) relaxed up to 6 Å on each side of the interface, and the same atoms of each slab alone, for up to three pairs of endings. The values are those of the pair with the highest work of separation less what its two cuts cost in the potential. Band edges are those of the unstrained bulk crystals in HSE06, plus any spin–orbit shift from r²SCAN in VASP, lined up by the atoms' potentials in each slab's middle, and followed to the interface along any field there.", "check_against_measurements": {"summary": "The barriers were compared with published measurements on 249 pairs, whatever face was measured and with a pair's two barriers related by its measured gap, and were 0.45 eV off for electrons and 0.53 for holes (root mean square), with the largest misses on wide gaps. Their differences between two substrates under one metal beat predicting none, though for electrons only narrowly without the gaps of over 5 eV, but those between two metals on one substrate didn't: they were 0.44 eV off against 0.38, though 70% of those measured at 0.2 eV or more had the right sign. The works were compared with those of 62 pairs, mostly from liquid drops on ceramics or glass and then raised by 28% (the median by which the solid metals' calculated surface energies exceed their liquids' measured surface tensions), and were 0.76 J/m² too high on average, most of all on nitrides, SiC and diamond, and their differences were worse than predicting none (1.04 against 0.54 J/m²). The dipole is unchecked. Where two metals' barriers were calculated to differ by 0.65 eV or more, the measured difference was typically a third of that, so a ranking of metals is the calculation's, and may not hold in real contacts. The 25 electron barriers that were calculated at 0.6 eV or less, with 1.5 eV or more for holes, were 0.5 eV too low on average. About a fifth of the library was added after this comparison: most of its magnets, ordered alloys and semimetals, every crystal of over 24 atoms, and those with Pr, Nd or a noble gas. Eleven electron barriers with those metals, seven of them Cr's, were then 0.77 eV off, or 0.43 without Cr on BN, which was 2.2 eV too low. Three more were stopped unfinished.", "properties": {"electron barrier": {"bar": "missed, with an error in a change of substrate of 0.63 eV, against a bar of 0.40 and 1.31 for predicting no change", "least_change_taken_as_resolved": "0.65 eV"}, "hole barrier": {"bar": "missed, with an error in a change of substrate of 0.80 eV, against a bar of 0.40 and 1.71 for predicting no change", "least_change_taken_as_resolved": "0.8 eV"}}, "failed": {"a barrier's change between two metals on one substrate": "an error of 0.44 eV, against a bar of 0.40 and 0.38 for predicting no change", "work of separation": "an error in a change of 1.04 J/m², against a bar of 0.45 and 0.54 for predicting no change"}}, "warnings": ["Nothing tests whether the two crystals would react, or whether this interface could be grown. Other faces, endings or oxygen contents can give very different values."], "caution": "Some of these results are doubtful; see the notes after them.", "substrate": {"formula": "CaIr2P2", "space_group": "P3_221", "lattice_lengths_A": [6.59, 6.59, 7.04], "face": "(10-10)", "cells_in_the_ending": 1, "outer_planes_before_relaxing": "Ir, Ca at 0.7 Å, P at 1.0 Å, P at 1.7 Å", "hse06_gap_eV": 0.67, "spin_orbit_coupling_included": true, "bare_ionisation_energy_eV": 3.65, "bare_electron_affinity_eV": 2.97}, "film": {"formula": "Be", "space_group": "P6_3/mmc", "lattice_lengths_A": [2.261, 2.261, 3.574], "face": "(10-10)", "cells_in_the_ending": 1, "outer_planes_before_relaxing": "Be, Be at 0.7 Å, Be at 2.0 Å, Be at 2.6 Å", "bare_work_function_eV": 4.5}, "fit": "6 cells of Be(10-10) on 1 of CaIr₂P₂(10-10), with [1-210] along [1-210], in 46.4 Å² and 132 atoms; the film is strained by −1.5% and −2.9% in the plane and +0.5% along its normal", "values": {"electron_barrier_eV": 0.5, "hole_barrier_eV": 0.17, "work_of_separation_J_per_m2": 2.33, "shortest_distance_across_A": 2.18, "interface_dipole_eV": 1.02}, "standard_errors": {}, "definitions": {"electron_barrier_eV": "The substrate's conduction edge less the Fermi level.", "hole_barrier_eV": "The Fermi level less the substrate's valence edge.", "work_of_separation_J_per_m2": "The energy to part the interface into two relaxed slabs, with the film still strained.", "shortest_distance_across_A": "The shortest distance between an atom of the substrate and one of the film.", "interface_dipole_eV": "How far joining raises the film's levels against the substrate's, from where a common vacuum level puts them."}, "search": ["the learned potential PET-MAD, with D3's dispersion, relaxed 32 placings, and has a work of separation of 2.45 J/m² for this one", "CaIr₂P₂ ends, before relaxing and in one cell of its face, in Ir, Ca at 0.7 Å, P at 1.0 Å, P at 1.7 Å", "Be ends, before relaxing and in one cell of its face, in Be, Be at 0.7 Å, Be at 2.0 Å, Be at 2.6 Å"], "other_endings": [], "bonding": "shortest distance across 2.18 Å (Be–Ir, the film's atom first); contacts within 1.17 times their covalent radii and 0.7 Å of both atoms' shortest: Be–Ir 12.9 per nm² at 2.18–2.61 Å, Be–P 2.2 per nm² at 2.28 Å, Be–Ca 8.6 per nm² at 2.64–3.18 Å", "structure": {"cell_A": [[6.59, 0.0, 0.0], [0.0, 7.04, 0.0], [0.0, 0.0, 48.0]], "symbols": "Ir Ca P P Ir P Ca Ir Ir P Ir P P Ca Ir Ir Ca P P Ir P Ca Ir Ir P Ir P P Ca Ir Ir Ca P P Ir P Ca Ir Ir P Ir P P Ca Ir Ir Ca P P Ir P Ca Ir Ir P Ir P P Ca Ir Be Be Be Be Be Be Be Be Be Be Be Be Be Be Be Be Be Be Be Be Be Be Be Be Be Be Be Be Be Be Be Be Be Be Be Be Be Be Be Be Be Be Be Be Be Be Be Be Be Be Be Be Be Be Be Be Be Be Be Be Be Be Be Be Be Be Be Be Be Be Be Be", "substrate_atoms": 60, "positions_from_the_learned_potential_A": [[1.98, 5.87, 6.76], [4.63, 6.99, 7.42], [3.18, 4.25, 7.58], [1.87, 0.38, 8.22], [2.93, 2.34, 8.82], [5.25, 2.69, 8.71], [0.81, 4.68, 9.39], [4.32, 4.68, 9.6], [0.17, 1.18, 9.54], [5.24, 6.74, 10.21], [2.91, 7.04, 10.35], [1.85, 2.03, 10.85], [2.93, 4.99, 11.46], [4.68, 2.37, 11.7], [4.89, 5.87, 12.3], [1.6, 3.52, 12.48], [1.3, 0.0, 12.98], [6.23, 4.39, 13.3], [5.09, 0.3, 13.96], [6.14, 2.35, 14.46], [1.86, 2.65, 14.58], [3.98, 4.69, 15.24], [0.9, 4.69, 15.24], [3.4, 1.17, 15.24], [1.86, 6.74, 15.9], [6.14, 0.0, 16.02], [5.09, 2.05, 16.52], [6.23, 5.0, 17.18], [1.3, 2.35, 17.5], [1.6, 5.87, 18.0], [4.89, 3.52, 18.18], [4.6, 0.0, 18.69], [2.93, 4.39, 19.01], [1.8, 0.3, 19.66], [2.85, 2.35, 20.17], [5.15, 2.65, 20.29], [0.69, 4.69, 20.95], [4.19, 4.69, 20.95], [0.1, 1.17, 20.95], [5.15, 6.74, 21.6], [2.85, 0.0, 21.72], [1.8, 2.05, 22.23], [2.93, 5.0, 22.88], [4.6, 2.35, 23.21], [4.89, 5.87, 23.71], [1.58, 3.54, 23.87], [1.35, 7.01, 24.44], [6.2, 4.39, 24.72], [5.15, 0.3, 25.34], [6.19, 2.34, 25.83], [1.94, 2.63, 25.93], [4.12, 4.74, 26.84], [1.01, 4.7, 26.57], [3.44, 1.12, 26.61], [1.91, 6.69, 27.39], [6.21, 7.03, 27.37], [5.15, 1.96, 27.94], [6.49, 5.1, 28.74], [1.46, 2.54, 28.69], [4.92, 3.48, 29.56], [5.69, 3.46, 41.24], [4.59, 5.22, 40.66], [0.19, 3.46, 39.33], [5.69, 5.22, 38.7], [5.69, 3.46, 37.39], [4.59, 5.22, 36.74], [0.2, 3.46, 35.46], [5.7, 5.22, 34.8], [5.68, 3.47, 33.52], [4.58, 5.25, 32.88], [0.16, 3.43, 31.44], [5.66, 5.27, 30.87], [5.69, 6.98, 41.24], [4.59, 1.7, 40.66], [0.19, 6.98, 39.33], [5.69, 1.7, 38.7], [5.69, 6.98, 37.39], [4.59, 1.7, 36.74], [0.2, 6.98, 35.46], [5.69, 1.69, 34.81], [5.69, 6.97, 33.52], [4.59, 1.67, 32.89], [0.18, 6.99, 31.55], [5.69, 1.67, 30.82], [1.3, 3.46, 41.24], [0.2, 5.22, 40.66], [2.39, 3.46, 39.33], [1.29, 5.22, 38.7], [1.29, 3.46, 37.39], [0.2, 5.22, 36.74], [2.39, 3.46, 35.46], [1.3, 5.21, 34.76], [1.29, 3.45, 33.49], [0.19, 5.2, 32.75], [2.34, 3.45, 31.45], [1.23, 5.25, 30.65], [1.3, 6.98, 41.24], [0.2, 1.7, 40.66], [2.39, 6.98, 39.33], [1.29, 1.7, 38.7], [1.29, 6.98, 37.39], [0.2, 1.7, 36.74], [2.39, 6.98, 35.46], [1.3, 1.7, 34.81], [1.3, 6.98, 33.45], [0.15, 1.71, 32.88], [2.42, 6.97, 31.47], [1.3, 1.65, 31.16], [3.49, 3.46, 41.24], [2.39, 5.22, 40.66], [4.59, 3.46, 39.33], [3.49, 5.22, 38.7], [3.49, 3.46, 37.39], [2.39, 5.22, 36.74], [4.59, 3.46, 35.46], [3.48, 5.22, 34.8], [3.48, 3.48, 33.51], [2.4, 5.2, 32.73], [4.54, 3.47, 31.72], [3.53, 5.18, 30.71], [3.49, 6.98, 41.24], [2.39, 1.7, 40.66], [4.59, 6.98, 39.33], [3.49, 1.7, 38.7], [3.49, 6.98, 37.39], [2.39, 1.7, 36.74], [4.59, 6.98, 35.46], [3.48, 1.7, 34.8], [3.48, 6.97, 33.52], [2.44, 1.7, 32.87], [4.57, 6.99, 31.58], [3.52, 1.73, 30.87]], "relaxed_positions_A": [[1.98, 5.87, 6.76], [4.63, 6.99, 7.42], [3.18, 4.25, 7.58], [1.87, 0.38, 8.22], [2.93, 2.34, 8.82], [5.25, 2.69, 8.71], [0.81, 4.68, 9.39], [4.32, 4.68, 9.6], [0.17, 1.18, 9.54], [5.24, 6.74, 10.21], [2.91, 7.04, 10.35], [1.85, 2.03, 10.85], [2.93, 4.99, 11.46], [4.68, 2.37, 11.7], [4.89, 5.87, 12.3], [1.6, 3.52, 12.48], [1.3, 0.0, 12.98], [6.23, 4.39, 13.3], [5.09, 0.3, 13.96], [6.14, 2.35, 14.46], [1.86, 2.65, 14.58], [3.98, 4.69, 15.24], [0.9, 4.69, 15.24], [3.4, 1.17, 15.24], [1.86, 6.74, 15.9], [6.14, 0.0, 16.02], [5.09, 2.05, 16.52], [6.23, 5.0, 17.18], [1.3, 2.35, 17.5], [1.6, 5.87, 18.0], [4.89, 3.52, 18.18], [4.6, 0.0, 18.69], [2.93, 4.39, 19.01], [1.8, 0.3, 19.66], [2.85, 2.35, 20.17], [5.15, 2.65, 20.29], [0.69, 4.69, 20.95], [4.19, 4.69, 20.95], [0.1, 1.17, 20.95], [5.15, 6.74, 21.6], [2.85, 0.0, 21.72], [1.8, 2.05, 22.23], [2.93, 5.0, 22.88], [4.6, 2.35, 23.21], [4.89, 5.87, 23.71], [1.59, 3.53, 23.87], [1.3, 7.01, 24.41], [6.22, 4.38, 24.73], [5.09, 0.29, 25.38], [6.13, 2.33, 25.89], [1.87, 2.62, 25.94], [4.08, 4.7, 26.78], [0.94, 4.67, 26.66], [3.39, 1.12, 26.66], [1.84, 6.7, 27.35], [6.17, 7.02, 27.4], [5.09, 1.95, 27.99], [6.41, 5.09, 28.75], [1.38, 2.5, 28.72], [4.89, 3.47, 29.65], [5.7, 3.46, 41.32], [4.6, 5.22, 40.74], [0.21, 3.45, 39.41], [5.7, 5.21, 38.77], [5.7, 3.45, 37.47], [4.6, 5.21, 36.82], [0.21, 3.45, 35.53], [5.7, 5.22, 34.87], [5.7, 3.47, 33.58], [4.6, 5.25, 32.93], [0.16, 3.43, 31.49], [5.66, 5.28, 30.9], [5.7, 6.98, 41.32], [4.6, 1.7, 40.74], [0.21, 6.97, 39.41], [5.7, 1.69, 38.77], [5.7, 6.97, 37.47], [4.6, 1.69, 36.82], [0.21, 6.97, 35.53], [5.7, 1.69, 34.88], [5.71, 6.96, 33.59], [4.61, 1.66, 32.96], [0.17, 6.99, 31.61], [5.69, 1.65, 30.9], [1.31, 3.46, 41.32], [0.21, 5.22, 40.74], [2.4, 3.45, 39.41], [1.31, 5.21, 38.77], [1.31, 3.45, 37.47], [0.21, 5.21, 36.82], [2.4, 3.45, 35.53], [1.31, 5.21, 34.8], [1.3, 3.44, 33.51], [0.2, 5.19, 32.79], [2.37, 3.45, 31.44], [1.24, 5.25, 30.72], [1.31, 6.98, 41.32], [0.21, 1.7, 40.74], [2.4, 6.97, 39.41], [1.31, 1.69, 38.77], [1.31, 6.97, 37.47], [0.21, 1.69, 36.82], [2.4, 6.97, 35.53], [1.31, 1.7, 34.87], [1.31, 6.98, 33.49], [0.15, 1.7, 32.94], [2.42, 6.97, 31.53], [1.3, 1.65, 31.22], [3.5, 3.46, 41.32], [2.4, 5.22, 40.74], [4.6, 3.45, 39.41], [3.5, 5.21, 38.77], [3.5, 3.45, 37.47], [2.4, 5.21, 36.82], [4.6, 3.45, 35.53], [3.5, 5.22, 34.88], [3.49, 3.47, 33.58], [2.43, 5.2, 32.77], [4.55, 3.45, 31.8], [3.54, 5.2, 30.77], [3.5, 6.98, 41.32], [2.4, 1.7, 40.74], [4.6, 6.97, 39.41], [3.5, 1.69, 38.77], [3.5, 6.97, 37.47], [2.4, 1.69, 36.82], [4.6, 6.97, 35.53], [3.5, 1.69, 34.88], [3.49, 6.96, 33.58], [2.48, 1.71, 32.91], [4.57, 6.98, 31.65], [3.53, 1.7, 30.91]], "largest_force_eV_per_A": 0.052}, "notes_on_the_results": {"known_limit": "An outer plane is only partly filled on CaIr₂P₂(10-10) (which keeps Ir of a plane of Ir₂). Such a face's bare levels may be far from a real surface's, and so may the line-up where the crystals hardly bond. Against measurements of liquid metals on crystals with a gap, this method's works of separation did worse than predicting no change. They are those of ideal, clean faces, and can be many times the measured ones, above all on diamond, SiC and nitrides.", "warnings": ["Alone, the slab of CaIr₂P₂ has states deep in its gap, as a face that isn't fully reconstructed does. Its bare levels, the dipole and the work may therefore be far from a real surface's."]}, "run_times": ["structure search with the learned potential PET-MAD and D3 (132 atoms): 129 s on 16 vCPUs (Intel Xeon).", "r²SCAN+rVV10 potentials and edges of a bulk crystal in our DFT code (15 atoms): 7 s on 16 vCPUs (AMD EPYC).", "HSE06 band edges of a bulk crystal in our DFT code (15 atoms): 17 s on 60 vCPUs (AMD EPYC).", "r²SCAN+rVV10 relaxation of a slab in our DFT code, 3 runs (60 to 132 atoms): 20 to 398 s each on 16 vCPUs (AMD EPYC, Intel Xeon).", "r²SCAN+rVV10 single point of a slab in our DFT code, 3 runs (60 to 132 atoms): 68 to 209 s each on 16 vCPUs (AMD EPYC, Intel Xeon)."]}